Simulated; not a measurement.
{"series": "Adsorption of the hydrides of C, N, O and F on diamond(111), with one H on each top C atom", "what_changes": "the element", "about": "These values are gathered from the members' own records, and the series may have further members that aren't given here. A pair of members is compared in the methods that have both. The methods disagree on it if two put it in opposite orders, each by more than any stated margin, and it's otherwise too close to tell if one is within that margin. Signs are counted likewise. A percentage is null where the mean size is within the margin. Agreement between methods doesn't show that they're right.", "quantities": [{"quantity": "adsorption energy, in eV", "methods_and_checks": ["Plane-wave PAW DFT, with one adsorbate in a periodic slab's cell. A learned potential proposed the poses, r²SCAN+rVV10 relaxed the best, and the other functionals took its lowest structure, which they relaxed again on metals and left as it was elsewhere, so another form may be lower in them. Each value is for the lowest structure found in which the adsorbate stays whole, counted from the clean slab and the free adsorbate, and is negative for binding. A member that reacted in every start, or in effect in its lowest structure, is missing. Reactions weren't searched for and no barrier was calculated, so a member with no remark on a lower product may be only metastable too. Members can also differ in their cell, as each one's coverage shows, and unlike surfaces in their slab's thickness and in how fully they're ended."], "members": [{"member": "CH4", "note": "1.1 per nm²; no bond to the surface; its class is unchecked against measurements", "r²SCAN+rVV10": -0.12, "rev-vdW-DF2": -0.1, "RPBE-D3": -0.12, "HSE06-D3": -0.13, "ωB97M-V": -0.14}, {"member": "NH3", "note": "1.1 per nm²; no bond to the surface; its class is unchecked against measurements", "r²SCAN+rVV10": -0.14, "rev-vdW-DF2": -0.12, "RPBE-D3": -0.14, "HSE06-D3": -0.13, "ωB97M-V": -0.14}, {"member": "H2O", "note": "1.1 per nm²; no bond to the surface; its class is unchecked against measurements", "r²SCAN+rVV10": -0.13, "rev-vdW-DF2": -0.1, "RPBE-D3": -0.13, "HSE06-D3": -0.11, "ωB97M-V": -0.12}, {"member": "HF", "note": "1.1 per nm²; no bond to the surface; its class is unchecked against measurements", "r²SCAN+rVV10": -0.13, "rev-vdW-DF2": -0.1, "RPBE-D3": -0.13, "HSE06-D3": -0.11, "ωB97M-V": -0.11}], "agreement": {"margin": 0.05, "all methods": {"on_each_member's_sign": {"agree": 4, "disagree": 0}, "on_each_pair's_order": {"agree": 0, "disagree": 0, "too_close_to_tell": 6}}, "rev-vdW-DF2 against r²SCAN+rVV10": {"on_each_member's_sign": {"agree": 4, "disagree": 0}, "on_each_pair's_order": {"agree": 0, "disagree": 0, "too_close_to_tell": 6}, "mean_difference": 0.025, "mean_absolute_difference_as_percent_of_the_mean_size": 19.2, "mean_absolute_difference_in_changes_between_members_as_percent_of_their_mean_size": null}, "RPBE-D3 against r²SCAN+rVV10": {"on_each_member's_sign": {"agree": 4, "disagree": 0}, "on_each_pair's_order": {"agree": 0, "disagree": 0, "too_close_to_tell": 6}, "mean_difference": 0.0, "mean_absolute_difference_as_percent_of_the_mean_size": 0.0, "mean_absolute_difference_in_changes_between_members_as_percent_of_their_mean_size": null}, "HSE06-D3 against r²SCAN+rVV10": {"on_each_member's_sign": {"agree": 4, "disagree": 0}, "on_each_pair's_order": {"agree": 0, "disagree": 0, "too_close_to_tell": 6}, "mean_difference": 0.01, "mean_absolute_difference_as_percent_of_the_mean_size": 11.5, "mean_absolute_difference_in_changes_between_members_as_percent_of_their_mean_size": null}, "ωB97M-V against r²SCAN+rVV10": {"on_each_member's_sign": {"agree": 4, "disagree": 0}, "on_each_pair's_order": {"agree": 0, "disagree": 0, "too_close_to_tell": 6}, "mean_difference": 0.0025, "mean_absolute_difference_as_percent_of_the_mean_size": 9.6, "mean_absolute_difference_in_changes_between_members_as_percent_of_their_mean_size": null}}}]}